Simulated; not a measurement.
{"series": "Core-level shifts of the host's atoms around a guest on a site of Hf next to W on a site of Hf in Hf₀.₅Zr₀.₅O₂ in hafnia's polar orthorhombic form, with Hf and Zr in alternate (001) planes", "what_changes": "the guest and the charge, and with them at times the shape or the kind of site", "about": "These values are gathered from the members' own records, and the series may have further members that aren't given here. A pair of members is compared in the methods that have both. The methods disagree on it if two put it in opposite orders, each by more than any stated margin, and it's otherwise too close to tell if one is within that margin. Signs are counted likewise. A percentage is null where the mean size is within the margin. Agreement between methods doesn't show that they're right.", "quantities": [{"quantity": "the O 1s shift of any O that is bonded to H, or else of the defect's own O, or else of the one whose bonds it changes most, or if our count of bonds finds none, of the one within 5.5 Å that has the largest initial-state shift, against its own site in the perfect crystal (or, if it's on none, the mean of the sites), in eV", "methods_and_checks": ["Each is a ΔSCF shift in VASP, with a whole core hole, on r²SCAN's structure in a cell of 144 sites, and is positive for a higher binding energy. A small v is a vacancy. This method missed its lab check: r²SCAN's shifts of hosts' atoms were a mean 56% off those measured for the same bonds at surfaces, at interfaces and in films, mostly too large at charged defects and too small at neutral ones, and its shifts of guests were 89% off. That of Si–H in silicon had the wrong sign, and no metal's line was checked."], "members": [{"member": "Al_Hf–W_Hf(+1)", "note": "The O is on or near a site of its own, 2.1 Å from the nearest part of the defect, and has 1 Al at 2.05 Å, 2 Zr at 2.17 to 2.43 Å and 1 W at 2.19 Å.", "r²SCAN": -0.03, "HSE06": -0.03, "PBEsol": -0.03}, {"member": "Ga_Hf–W_Hf(+1)", "note": "The O is on or near a site of its own, 2.1 Å from the nearest part of the defect, and has 1 Ga at 2.07 Å, 1 W at 2.18 Å and 2 Zr at 2.18 to 2.39 Å.", "r²SCAN": 0.05, "HSE06": 0.06, "PBEsol": 0.05}, {"member": "La_Hf–W_Hf(+1)", "note": "The O is on or near a site of its own, 1.8 Å from the nearest part of the defect, and has 1 W at 1.81 Å, 1 Zr at 2.34 Å and 1 La at 2.49 Å.", "r²SCAN": 1.18, "HSE06": 1.25, "PBEsol": 1.11}, {"member": "Mg_Hf–W_Hf(0)", "note": "The O is on or near a site of its own, 1.8 Å from the nearest part of the defect, and has 1 W at 1.79 Å, 1 Zr at 2.33 Å and 1 Mg at 2.44 Å.", "r²SCAN": 0.96, "HSE06": 1.01, "PBEsol": 0.88}, {"member": "Sc_Hf–W_Hf(+1)", "note": "The O is on or near a site of its own, 1.8 Å from the nearest part of the defect, and has 1 W at 1.81 Å, 1 Zr at 2.36 Å and 1 Sc at 2.38 Å.", "r²SCAN": 1.11, "HSE06": 1.18, "PBEsol": 1.03}, {"member": "Si_Hf–W_Hf(+2)", "note": "The O is on or near a site of its own, 1.9 Å from the nearest part of the defect, and has 1 W at 1.85 Å, 2 Zr at 2.10 to 2.20 Å and 1 O at 2.39 Å.", "r²SCAN": 0.57, "HSE06": 0.6, "PBEsol": 0.55}, {"member": "Sr_Hf–W_Hf(0)", "note": "The O is on or near a site of its own, 1.8 Å from the nearest part of the defect, and has 1 W at 1.79 Å, 1 Zr at 2.32 Å and 1 Sr at 2.48 Å. Another O's initial-state shift in r²SCAN is the other way, -0.59 eV against this one's +1.44.", "r²SCAN": 1.04, "HSE06": 1.1, "PBEsol": 0.96}], "agreement": {"margin": 0.1, "all methods": {"on_each_member's_sign": {"agree": 5, "disagree": 0, "too_close_to_tell": 2}, "on_each_pair's_order": {"agree": 17, "disagree": 0, "too_close_to_tell": 4}}, "HSE06 against r²SCAN": {"on_each_member's_sign": {"agree": 5, "disagree": 0, "too_close_to_tell": 2}, "on_each_pair's_order": {"agree": 17, "disagree": 0, "too_close_to_tell": 4}, "mean_difference": 0.0414, "mean_absolute_difference_as_percent_of_the_mean_size": 5.9, "mean_absolute_difference_in_changes_between_members_as_percent_of_their_mean_size": 5.8}, "PBEsol against r²SCAN": {"on_each_member's_sign": {"agree": 5, "disagree": 0, "too_close_to_tell": 2}, "on_each_pair's_order": {"agree": 17, "disagree": 0, "too_close_to_tell": 4}, "mean_difference": -0.0471, "mean_absolute_difference_as_percent_of_the_mean_size": 6.7, "mean_absolute_difference_in_changes_between_members_as_percent_of_their_mean_size": 7.4}}}]}